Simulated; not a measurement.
{"formula": "BiAuO3", "space_group": "Pbcm", "property": "infrared spectrum", "method": {"name": "r²SCAN, from the harmonic vibrations at Γ and the Born charges", "program": "dft", "known_error": "In our tests of r²SCAN on 200 measured infrared and Raman lines of 41 crystals, half of the frequencies were within 1.6% and nine in ten within 7%, soft ones worst, but no intensity was compared with a measurement."}, "notes": ["By symmetry, the optical modes are 8Ag + 9B1g + 7B2g + 6B3g, seen in Raman spectra alone; 6B1u + 8B2u + 7B3u, seen in infrared spectra alone; and 6Au, seen in neither.", "Only a few kinds of bond are examined in naming a mode's motion, so it may also stretch others.", "The lines are at their harmonic, transverse frequencies. Stability away from Γ wasn't calculated. Intensities are areas, averaged over directions and for a mole of the formula as it's written. A relative one has the largest as 100, and is null where symmetry forbids the line. Brackets give the direction of the field that is absorbed. Only the main shares of the kinetic energy are given.", "The values leave out spin–orbit coupling."], "caution": "The crystal's structure or ground state is in some doubt; see the notes after the results.", "values": {"infrared_active_lines": 21, "strongest_line_cm-1": 545, "its_intensity_km_per_mol": 1068, "total_intensity_km_per_mol": 3779, "highest_polar_longitudinal_frequency_cm-1": 660, "lines": [{"frequency_cm-1": 35, "symmetry": "B2u (∥ b)", "relative_intensity": 1, "raman_active": false, "kinetic_energy": "Bi 76%"}, {"frequency_cm-1": 49, "symmetry": "B2g", "relative_intensity": null, "raman_active": true, "kinetic_energy": "Au 75%, O 17%"}, {"frequency_cm-1": 54, "symmetry": "Au", "relative_intensity": null, "raman_active": false, "kinetic_energy": "Bi 78%"}, {"frequency_cm-1": 63, "symmetry": "Ag", "relative_intensity": null, "raman_active": true, "kinetic_energy": "Bi 80%, Au 18%"}, {"frequency_cm-1": 66, "symmetry": "B1g", "relative_intensity": null, "raman_active": true, "kinetic_energy": "Bi 98%"}, {"frequency_cm-1": 71, "symmetry": "B3u (∥ a)", "relative_intensity": 4, "raman_active": false, "kinetic_energy": "Bi 65%, Au 25%"}, {"frequency_cm-1": 76, "symmetry": "Ag", "relative_intensity": null, "raman_active": true, "kinetic_energy": "Au 68%, Bi 24%"}, {"frequency_cm-1": 88, "symmetry": "B1u (∥ c)", "relative_intensity": 18, "raman_active": false, "kinetic_energy": "Bi 52%, Au 35%"}, {"frequency_cm-1": 90, "symmetry": "B1g", "relative_intensity": null, "raman_active": true, "kinetic_energy": "Au 72%, Bi 23%"}, {"frequency_cm-1": 91, "symmetry": "B3u (∥ a)", "relative_intensity": 7, "raman_active": false, "kinetic_energy": "Bi 54%, Au 42%"}, {"frequency_cm-1": 94, "symmetry": "B1g", "relative_intensity": null, "raman_active": true, "kinetic_energy": "Bi 65%, Au 32%"}, {"frequency_cm-1": 97, "symmetry": "B3g", "relative_intensity": null, "raman_active": true, "kinetic_energy": "Au 55%, O 32%"}, {"frequency_cm-1": 97, "symmetry": "Ag", "relative_intensity": null, "raman_active": true, "kinetic_energy": "Bi 82%, Au 17%"}, {"frequency_cm-1": 98, "symmetry": "Au", "relative_intensity": null, "raman_active": false, "kinetic_energy": "O 50%, Au 31%, Bi 19%"}, {"frequency_cm-1": 99, "symmetry": "B2u (∥ b)", "relative_intensity": 2, "raman_active": false, "kinetic_energy": "Au 75%, Bi 21%"}, {"frequency_cm-1": 119, "symmetry": "B2u (∥ b)", "relative_intensity": 14, "raman_active": false, "kinetic_energy": "Bi 51%, Au 34%"}, {"frequency_cm-1": 125, "symmetry": "B3g", "relative_intensity": null, "raman_active": true, "kinetic_energy": "Bi 83%, O 15%"}, {"frequency_cm-1": 129, "symmetry": "B2g", "relative_intensity": null, "raman_active": true, "kinetic_energy": "Bi 65%, O 33%"}, {"frequency_cm-1": 134, "symmetry": "B1g", "relative_intensity": null, "raman_active": true, "kinetic_energy": "Au 78%"}, {"frequency_cm-1": 140, "symmetry": "B2g", "relative_intensity": null, "raman_active": true, "kinetic_energy": "O 72%, Bi 25%"}, {"frequency_cm-1": 148, "symmetry": "Ag", "relative_intensity": null, "raman_active": true, "kinetic_energy": "Au 69%, O 17%"}, {"frequency_cm-1": 162, "symmetry": "B1u (∥ c)", "relative_intensity": 7, "raman_active": false, "kinetic_energy": "O 98%"}, {"frequency_cm-1": 168, "symmetry": "B3u (∥ a)", "relative_intensity": 0, "raman_active": false, "kinetic_energy": "Au 67%, Bi 28%"}, {"frequency_cm-1": 236, "symmetry": "Au", "relative_intensity": null, "raman_active": false, "kinetic_energy": "O 64%, Au 35%"}, {"frequency_cm-1": 248, "symmetry": "B3u (∥ a)", "relative_intensity": 39, "raman_active": false, "kinetic_energy": "O 92%"}, {"frequency_cm-1": 251, "symmetry": "B1g", "relative_intensity": null, "raman_active": true, "kinetic_energy": "O 96%"}, {"frequency_cm-1": 253, "symmetry": "B1u (∥ c)", "relative_intensity": 5, "raman_active": false, "kinetic_energy": "O 97%"}, {"frequency_cm-1": 253, "symmetry": "B2u (∥ b)", "relative_intensity": 0, "raman_active": false, "kinetic_energy": "O 85%"}, {"frequency_cm-1": 257, "symmetry": "Au", "relative_intensity": null, "raman_active": false, "kinetic_energy": "O 87%"}, {"frequency_cm-1": 272, "symmetry": "Ag", "relative_intensity": null, "raman_active": true, "kinetic_energy": "O 92%"}, {"frequency_cm-1": 277, "symmetry": "B3g", "relative_intensity": null, "raman_active": true, "kinetic_energy": "O 62%, Au 34%"}, {"frequency_cm-1": 280, "symmetry": "B1u (∥ c)", "relative_intensity": 20, "raman_active": false, "kinetic_energy": "O 93%"}, {"frequency_cm-1": 288, "symmetry": "B1g", "relative_intensity": null, "raman_active": true, "kinetic_energy": "O 96%"}, {"frequency_cm-1": 297, "symmetry": "B2g", "relative_intensity": null, "raman_active": true, "kinetic_energy": "O 89%"}, {"frequency_cm-1": 304, "symmetry": "B2u (∥ b)", "relative_intensity": 23, "raman_active": false, "kinetic_energy": "O 91%"}, {"frequency_cm-1": 367, "symmetry": "B3g", "relative_intensity": null, "raman_active": true, "kinetic_energy": "O 99%"}, {"frequency_cm-1": 375, "symmetry": "Ag", "relative_intensity": null, "raman_active": true, "kinetic_energy": "O 95%"}, {"frequency_cm-1": 390, "symmetry": "B2g", "relative_intensity": null, "raman_active": true, "kinetic_energy": "O 99%"}, {"frequency_cm-1": 410, "symmetry": "B1g", "relative_intensity": null, "raman_active": true, "kinetic_energy": "O 97%"}, {"frequency_cm-1": 425, "symmetry": "B2u (∥ b)", "relative_intensity": 41, "raman_active": false, "kinetic_energy": "O 95%"}, {"frequency_cm-1": 445, "symmetry": "Au", "relative_intensity": null, "raman_active": false, "kinetic_energy": "O 97%"}, {"frequency_cm-1": 449, "symmetry": "B3g", "relative_intensity": null, "raman_active": true, "kinetic_energy": "O 97%"}, {"frequency_cm-1": 467, "symmetry": "B3u (∥ a)", "relative_intensity": 4, "raman_active": false, "kinetic_energy": "O 95%"}, {"frequency_cm-1": 484, "symmetry": "Ag", "relative_intensity": null, "raman_active": true, "kinetic_energy": "O 89%"}, {"frequency_cm-1": 492, "symmetry": "B3u (∥ a)", "relative_intensity": 3, "raman_active": false, "kinetic_energy": "O 88%"}, {"frequency_cm-1": 545, "symmetry": "B1u (∥ c)", "relative_intensity": 100, "raman_active": false, "kinetic_energy": "O 92%", "motion": "stretches Au–O"}, {"frequency_cm-1": 567, "symmetry": "Au", "relative_intensity": null, "raman_active": false, "kinetic_energy": "O 94%", "motion": "stretches Au–O"}, {"frequency_cm-1": 586, "symmetry": "B2g", "relative_intensity": null, "raman_active": true, "kinetic_energy": "O 93%", "motion": "stretches Au–O"}, {"frequency_cm-1": 587, "symmetry": "B2u (∥ b)", "relative_intensity": 28, "raman_active": false, "kinetic_energy": "O 94%", "motion": "stretches Au–O"}, {"frequency_cm-1": 601, "symmetry": "B3g", "relative_intensity": null, "raman_active": true, "kinetic_energy": "O 95%", "motion": "stretches Au–O"}, {"frequency_cm-1": 616, "symmetry": "B3u (∥ a)", "relative_intensity": 25, "raman_active": false, "kinetic_energy": "O 95%", "motion": "stretches Au–O"}, {"frequency_cm-1": 630, "symmetry": "B1u (∥ c)", "relative_intensity": 8, "raman_active": false, "kinetic_energy": "O 97%", "motion": "stretches Au–O"}, {"frequency_cm-1": 633, "symmetry": "B2g", "relative_intensity": null, "raman_active": true, "kinetic_energy": "O 97%", "motion": "stretches Au–O"}, {"frequency_cm-1": 635, "symmetry": "B1g", "relative_intensity": null, "raman_active": true, "kinetic_energy": "O 99%", "motion": "stretches Au–O"}, {"frequency_cm-1": 638, "symmetry": "Ag", "relative_intensity": null, "raman_active": true, "kinetic_energy": "O 95%", "motion": "stretches Au–O"}, {"frequency_cm-1": 649, "symmetry": "B2u (∥ b)", "relative_intensity": 6, "raman_active": false, "kinetic_energy": "O 98%", "motion": "stretches Au–O"}, {"frequency_cm-1": 662, "symmetry": "B1g", "relative_intensity": null, "raman_active": true, "kinetic_energy": "O 93%", "motion": "stretches Au–O"}]}, "structure": {"cell": {"a": 4.057, "b": 13.06, "c": 5.599}, "sites": [["Bi", "4d", 0.2044, 0.0765, 0.25], ["Au", "4d", 0.4119, 0.8293, 0.25], ["O", "4c", 0.3461, 0.25, 0], ["O", "8e", 0.2299, 0.5732, 0.5109]], "relaxed_in": "r²SCAN", "starting_structure": "a guess, made by putting other elements into another crystal's structure, and relaxing or resizing it with learned potentials"}, "ground_state": {"method": "r²SCAN", "program": "dft", "energy_above_hull_meV_per_atom": 5, "magnetic_order": "none"}, "notes_on_the_results": {"notes": ["The Born charges, as means over directions and each element's atoms, are 5.00 for Bi, 1.91 for Au and −2.30 for O. A line's dipole needn't follow from the mean Born charges, since their principal values run from −0.29 to 3.01 for Au and from −3.67 to −0.92 for O.", "The remaining notes are on the crystal's structure and ground state.", "In our tests on compounds of Rh, Ir, Pd, Pt or Au with oxygen or a halogen, so narrow a gap in r²SCAN was typically 45 to 65% narrower than HSE06's, which may itself be too wide."]}, "run_times": {"this_property": ["r²SCAN DFPT Γ-point phonons, permittivity and Born charges with their ground state (20 atoms, 80 k-points, further k-points of its own for the field's response): 2.5 min on 16 vCPUs (Intel Xeon)."]}}